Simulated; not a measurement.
{"formula": "PbBi6S10", "space_group": "R-3m", "property": "band gap", "method": {"name": "HSE06, without phonons or spin–orbit coupling, but for the values that name the coupling", "program": "dft", "known_error": "In our tests on 56 compounds of Tl, Pb or Bi, HSE06 without spin–orbit coupling missed the measured gap by 0.5 eV on average, and was usually too wide."}, "notes": ["The change that spin–orbit coupling makes to the gap is from HSE06 made self-consistent with it.", "The gap with the coupling is the one to compare with measurement.", "In our tests on 16 gaps under 4 eV, HSE06 with the coupling was 0.2 eV narrower than measured on average, and it can be 1 eV narrower in an ionic crystal.", "Coordinates of k are in the reciprocal axes of the conventional cell.", "The remaining notes are on the crystal's structure and ground state.", "The ground state's two gaps alone don't show whether spin–orbit coupling has inverted the bands."], "caution": "Some of these results are doubtful; see the notes after them.", "values": {"band_gap_eV": 1.22, "gap_type": "direct", "valence_top_at": "zone-boundary point k = (0, 0, 1.5)", "conduction_bottom_at": "zone-boundary point k = (0, 0, 1.5)", "least_direct_gap_eV": 1.22, "band_gap_with_spin_orbit_eV": 0.58, "least_direct_gap_with_spin_orbit_eV": 0.58}, "structure": {"cell": {"a": 4.034, "c": 94.577}, "sites": [["Pb", "3a", 0, 0, 0], ["Bi", "6c", 0, 0, 0.2355], ["Bi", "6c", 0, 0, 0.2947], ["Bi", "6c", 0, 0, 0.4704], ["S", "6c", 0, 0, 0.0536], ["S", "6c", 0, 0, 0.1174], ["S", "6c", 0, 0, 0.1812], ["S", "6c", 0, 0, 0.3523], ["S", "6c", 0, 0, 0.4161]], "relaxed_in": "r²SCAN+rVV10", "starting_structure": "a guess, made by putting other elements into another crystal's structure, and relaxing or resizing it with learned potentials"}, "ground_state": {"method": "r²SCAN+rVV10", "program": "dft", "energy_above_hull_meV_per_atom": 31, "band_gap_eV": 0.93, "band_gap_with_spin_orbit_eV": 0.36, "magnetic_order": "none"}, "notes_on_the_results": {"notes": ["In so narrow a gap the coupling may have inverted the bands, which this calculation doesn't check."]}, "run_times": {"this_property": ["HSE06 single point with band energies, 3 runs (17 atoms): from 16 s (16 k-points, bands at 3 k-points) to 63 s (49 k-points, bands at 4 k-points) on 16 vCPUs, summing to 1.7 min.", "HSE06+SOC single point with band energies (17 atoms, 25 k-points, bands at 1 k-point): 3.2 min on 32 vCPUs (Intel Xeon).", "Together these used 2.2 vCPU-hours."]}}